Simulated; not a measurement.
{"series": "Adsorption of compounds of W on fluorinated monoclinic HfO₂(001), with 7.6 bridging F per nm²", "what_changes": "the ligands", "about": "These values are gathered from the members' own records, and the series may have further members that aren't given here. A pair of members is compared in the methods that have both. The methods disagree on it if two put it in opposite orders, each by more than any stated margin, and it's otherwise too close to tell if one is within that margin. Signs are counted likewise. A percentage is null where the mean size is within the margin. Agreement between methods doesn't show that they're right.", "quantities": [{"quantity": "adsorption energy, in eV", "methods_and_checks": ["Plane-wave PAW DFT, with one adsorbate in a periodic slab's cell. A learned potential proposed the poses, r²SCAN+rVV10 relaxed the best, and the other functionals took its lowest structure, which they relaxed again on metals and left as it was elsewhere, so another form may be lower in them. Each value is for the lowest structure found in which the adsorbate stays whole, counted from the clean slab and the free adsorbate, and is negative for binding. A member that reacted in every start, or in effect in its lowest structure, is missing. Reactions weren't searched for and no barrier was calculated, so a member with no remark on a lower product may be only metastable too. Members can also differ in their cell, as each one's coverage shows, and unlike surfaces in their slab's thickness and in how fully they're ended."], "members": [{"member": "WCl5", "note": "0.9 per nm²; W bonded to the surface's O at 1.89 Å; counted from a metastable form of the clean slab; its class is unchecked against measurements", "r²SCAN+rVV10": -1.86, "rev-vdW-DF2": -1.37, "RPBE-D3": -1.03, "HSE06-D3": -2.03, "ωB97M-V": -2.06}, {"member": "WF6", "note": "0.9 per nm²; W bonded to the surface's O at 1.88 Å; counted from a metastable form of the clean slab; its class is unchecked against measurements", "r²SCAN+rVV10": -1.55, "rev-vdW-DF2": -0.94, "RPBE-D3": -0.32, "HSE06-D3": -1.3, "ωB97M-V": -1.61}, {"member": "W(CO)6", "note": "0.9 per nm²; O bonded to the surface's Hf at 2.50 Å; counted from a metastable form of the clean slab; its class is unchecked against measurements", "r²SCAN+rVV10": -1.01, "rev-vdW-DF2": -0.72, "RPBE-D3": -0.57, "HSE06-D3": -1.04, "ωB97M-V": -1.06}], "agreement": {"margin": 0.05, "all methods": {"on_each_member's_sign": {"agree": 3, "disagree": 0}, "on_each_pair's_order": {"agree": 2, "disagree": 1}}, "rev-vdW-DF2 against r²SCAN+rVV10": {"on_each_member's_sign": {"agree": 3, "disagree": 0}, "on_each_pair's_order": {"agree": 3, "disagree": 0}, "mean_difference": 0.463, "mean_absolute_difference_as_percent_of_the_mean_size": 31.4, "mean_absolute_difference_in_changes_between_members_as_percent_of_their_mean_size": 37.6}, "RPBE-D3 against r²SCAN+rVV10": {"on_each_member's_sign": {"agree": 3, "disagree": 0}, "on_each_pair's_order": {"agree": 2, "disagree": 1}, "mean_difference": 0.833, "mean_absolute_difference_as_percent_of_the_mean_size": 56.6, "mean_absolute_difference_in_changes_between_members_as_percent_of_their_mean_size": 92.9}, "HSE06-D3 against r²SCAN+rVV10": {"on_each_member's_sign": {"agree": 3, "disagree": 0}, "on_each_pair's_order": {"agree": 3, "disagree": 0}, "mean_difference": 0.0167, "mean_absolute_difference_as_percent_of_the_mean_size": 10.2, "mean_absolute_difference_in_changes_between_members_as_percent_of_their_mean_size": 49.4}, "ωB97M-V against r²SCAN+rVV10": {"on_each_member's_sign": {"agree": 3, "disagree": 0}, "on_each_pair's_order": {"agree": 3, "disagree": 0}, "mean_difference": -0.103, "mean_absolute_difference_as_percent_of_the_mean_size": 7.0, "mean_absolute_difference_in_changes_between_members_as_percent_of_their_mean_size": 17.6}}}]}